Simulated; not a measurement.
{"formula": "AgZnIn4", "space_group": "P4/mmm", "property": "Bader charges", "method": {"name": "r²SCAN, with Bader's analysis of the density", "program": "our DFT code", "known_error": "In our tests on over 100 crystals, our DFT code's and VASP's mean charges of an element differed by 0.01 e in the median, and by about 0.3 e at most, in perchlorates, where our DFT code's match a calculation with all the electrons."}, "notes": ["A Bader charge is not an oxidation state: in a salt it's usually smaller, and in an alloy it also counts how the atoms share the space.", "Our own script averages the atoms' charges, and gives any maximum of the density on a bond between two like atoms of a non-metal or metalloid to those atoms.", "Electrons between the atoms, as in an electride, count as an atom's unless the density has a maximum there."], "values": {"mean_charges_e": {"Ag": -0.57, "Zn": -0.27, "In": 0.21}, "mean_basin_volumes_Å3": {"Ag": 22.5, "Zn": 18.6, "In": 25.2}}, "structure": {"cell": {"a": 4.619, "c": 6.653}, "sites": [["Ag", "1a", 0, 0, 0], ["Zn", "1d", 0.5, 0.5, 0.5], ["In", "4i", 0, 0.5, 0.2537]], "relaxed_in": "r²SCAN", "starting_structure": "a guess, made by putting other elements into another crystal's structure, and relaxing or resizing it with learned potentials"}, "ground_state": {"method": "r²SCAN", "program": "our DFT code", "energy_above_hull_meV_per_atom": 0, "magnetic_order": "none"}, "run_times": {"this_property": ["Our DFT code, r²SCAN single point with Bader charges (6 atoms, 640 k-points): 22 s on 4 vCPUs (AMD EPYC)."]}}